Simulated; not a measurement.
{"series": "Adsorption of substituted benzenes on Si₀.₅Ge₀.₅(100)-(2×1), with one H on each dimer atom", "what_changes": "the substituent", "about": "These values are gathered from the members' own records, and the series may have further members that aren't given here. A pair of members is compared in the methods that have both. The methods disagree on it if two put it in opposite orders, each by more than any stated margin, and it's otherwise too close to tell if one is within that margin. Signs are counted likewise. A percentage is null where the mean size is within the margin. Agreement between methods doesn't show that they're right.", "quantities": [{"quantity": "adsorption energy, in eV", "methods_and_checks": ["Plane-wave PAW DFT, with one adsorbate in a periodic slab's cell. A learned potential proposed the poses, r²SCAN+rVV10 relaxed the best, and the other functionals took its lowest structure, which they relaxed again on metals and left as it was elsewhere, so another form may be lower in them. Each value is for the lowest structure found in which the adsorbate stays whole, counted from the clean slab and the free adsorbate, and is negative for binding. A member that reacted in every start, or in effect in its lowest structure, is missing. Reactions weren't searched for and no barrier was calculated, so a member with no remark on a lower product may be only metastable too. Members can also differ in their cell, as each one's coverage shows, and unlike surfaces in their slab's thickness and in how fully they're ended."], "members": [{"member": "C6H6", "note": "0.8 per nm²; no bond to the surface; its class is unchecked against measurements", "r²SCAN+rVV10": -0.28, "rev-vdW-DF2": -0.28, "RPBE-D3": -0.31, "HSE06-D3": -0.39, "ωB97M-V": -0.35}, {"member": "aniline", "note": "0.8 per nm²; no bond to the surface; its class is unchecked against measurements", "r²SCAN+rVV10": -0.4, "rev-vdW-DF2": -0.39, "RPBE-D3": -0.41, "HSE06-D3": -0.51, "ωB97M-V": -0.49}, {"member": "phenol", "note": "0.8 per nm²; no bond to the surface; its class is unchecked against measurements", "r²SCAN+rVV10": -0.36, "rev-vdW-DF2": -0.36, "RPBE-D3": -0.37, "HSE06-D3": -0.47, "ωB97M-V": -0.43}, {"member": "PhSH", "note": "0.8 per nm²; no bond to the surface; its class is unchecked against measurements", "r²SCAN+rVV10": -0.42, "rev-vdW-DF2": -0.41, "RPBE-D3": -0.43, "HSE06-D3": -0.57, "ωB97M-V": -0.52}, {"member": "benzaldehyde", "note": "0.8 per nm²; no bond to the surface; the search also met a lower product of a reaction, at -1.77 eV in r²SCAN+rVV10; its class is unchecked against measurements", "r²SCAN+rVV10": -0.44, "rev-vdW-DF2": -0.4, "RPBE-D3": -0.36, "HSE06-D3": -0.5, "ωB97M-V": -0.54}], "agreement": {"margin": 0.05, "all methods": {"on_each_member's_sign": {"agree": 5, "disagree": 0}, "on_each_pair's_order": {"agree": 3, "disagree": 0, "too_close_to_tell": 7}}, "rev-vdW-DF2 against r²SCAN+rVV10": {"on_each_member's_sign": {"agree": 5, "disagree": 0}, "on_each_pair's_order": {"agree": 4, "disagree": 0, "too_close_to_tell": 6}, "mean_difference": 0.012, "mean_absolute_difference_as_percent_of_the_mean_size": 3.2, "mean_absolute_difference_in_changes_between_members_as_percent_of_their_mean_size": 23.7}, "RPBE-D3 against r²SCAN+rVV10": {"on_each_member's_sign": {"agree": 5, "disagree": 0}, "on_each_pair's_order": {"agree": 4, "disagree": 0, "too_close_to_tell": 6}, "mean_difference": 0.004, "mean_absolute_difference_as_percent_of_the_mean_size": 7.4, "mean_absolute_difference_in_changes_between_members_as_percent_of_their_mean_size": 57.9}, "HSE06-D3 against r²SCAN+rVV10": {"on_each_member's_sign": {"agree": 5, "disagree": 0}, "on_each_pair's_order": {"agree": 5, "disagree": 0, "too_close_to_tell": 5}, "mean_difference": -0.108, "mean_absolute_difference_as_percent_of_the_mean_size": 28.4, "mean_absolute_difference_in_changes_between_members_as_percent_of_their_mean_size": 47.4}, "ωB97M-V against r²SCAN+rVV10": {"on_each_member's_sign": {"agree": 5, "disagree": 0}, "on_each_pair's_order": {"agree": 6, "disagree": 0, "too_close_to_tell": 4}, "mean_difference": -0.086, "mean_absolute_difference_as_percent_of_the_mean_size": 22.6, "mean_absolute_difference_in_changes_between_members_as_percent_of_their_mean_size": 23.7}}}]}